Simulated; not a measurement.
{"material": "Imma Zn₂SnO₄(010) [spinel (110)] on P-4m2 AlInAs₂(112) [zincblende (110)]", "family": "junctions of semiconductors and insulators", "design": {"substrate": "AlInAs2", "film": "Zn2SnO4", "fit": 1}, "method": "One abrupt interface between two stoichiometric slabs in vacuum, at 0 K, with the film strained to the substrate. Indices are on the axes of each space group's standard setting. Each crystal was relaxed beforehand in r²SCAN+rVV10 in VASP. The learned potential PET-MAD ranked its faces and endings, and with D3 chose the arrangement, and but for magnetic metals and some other magnets set the film's thinning and inner displacements and each slab's far face, which DFT holds as they are. r²SCAN+rVV10 in our DFT code (PAW, 480 eV, dipole correction) relaxed up to 6 Å on each side of the interface, and the same atoms of each slab alone, for up to three pairs of endings. The values are those of the pair with the highest work of separation less the cost of its two cuts, which is the potential's less what the bare slabs gain in DFT. Band edges are those of the unstrained bulk crystals in HSE06, plus any spin–orbit shift from r²SCAN in VASP, lined up by the atoms' potentials in each slab's middle, and followed to the interface along any field there.", "check_against_measurements": {"summary": "The valence offsets were compared with published measurements on 103 pairs, whatever face was measured, and the conduction offsets on 40, many of them derived from measured gaps. They were 0.91 and 0.93 eV off (root mean square). Half of the valence offsets were within 0.38 eV, but 19 missed by over 1 eV, and the worst by 3.9 eV. Sorted afterwards, those with a face that is said to be made neutral by a partly filled plane, or with a warning of a field, did no better than predicting no change, and those with a gap of over 6 eV were about 1.2 eV off. The work and the dipole are unchecked. About a fifth of the library was added after this comparison: most of its magnets, ordered alloys and semimetals, every crystal of over 24 atoms, and those with Pr, Nd or a noble gas.", "properties": {"valence offset": {"bar": "missed, with a mean error in a change of 0.92 eV, against a bar of 0.35 and 1.76 for predicting no change", "least_change_taken_as_resolved": "0.95 eV"}, "conduction offset": {"bar": "missed, with a mean error in a change of 0.70 eV, against a bar of 0.35 and 1.42 for predicting no change", "least_change_taken_as_resolved": "0.95 eV"}}}, "known_limit": "Our DFT code often warns that a k-mesh, which is shifted off Γ, lacks the crystal's symmetry. For 107 bulk crystals with that warning, the HSE06 gaps were within 0.1 eV of VASP's. Its effect on the slabs is untested.", "warnings": ["AlInAs₂ is a small ordered cell, which stands for a crystal whose mixed atoms are usually disordered. Its gap and band edges may differ from a random one's by a few tenths of an eV.", "Zn₂SnO₄ is a small ordered cell, which stands for a crystal whose mixed atoms are usually disordered. Its gap and band edges may differ from a random one's by a few tenths of an eV.", "Nothing tests how far the two crystals would react in time, or whether this interface could be grown. Other faces, endings or oxygen contents can give very different values."], "substrate": {"formula": "AlInAs2", "space_group": "P-4m2", "lattice_lengths_A": [4.14, 4.14, 5.898], "face": "(112)", "cells_in_the_ending": 1, "outer_planes_before_relaxing": "AlInAs₂, AlInAs₂ at 2.2 Å", "on_the_relaxed_bare_face": "each element's outermost atom lies at a depth of 0.0 Å for As, 0.7 Å for In and 0.8 Å for Al", "hse06_gap_eV": 1.4, "r2scan_rvv10_gap_without_spin_orbit_coupling_eV": 1.22, "spin_orbit_coupling_included": true, "bare_ionisation_energy_eV": 5.35, "bare_electron_affinity_eV": 3.95}, "film": {"formula": "Zn2SnO4", "space_group": "Imma", "lattice_lengths_A": [5.984, 6.236, 8.66], "face": "(010)", "cells_in_the_ending": 1, "outer_planes_before_relaxing": "Sn₂O₄, Zn₄O₄ at 1.7 Å", "on_the_relaxed_bare_face": "each element's outermost atom lies at a depth of 0.0 Å for O, 0.2 Å for Sn and 1.5 Å for Zn", "note": "The lattice lengths are the unstrained crystal's, and the bare levels the strained film's.", "hse06_gap_eV": 2.82, "r2scan_rvv10_gap_without_spin_orbit_coupling_eV": 1.53, "spin_orbit_coupling_included": true, "bare_ionisation_energy_eV": 7.06, "bare_electron_affinity_eV": 4.24}, "fit": "1 cell of Zn₂SnO₄(010) on 1 of AlInAs₂(112), with [100] along [1-10], in 48.7 Å² and 156 atoms; the film is strained by −2.2% and −4.0% in the plane and +2.7% along its normal", "values": {"valence_offset_eV": -2.09, "conduction_offset_eV": -0.67, "work_of_separation_J_per_m2": 2.12, "shortest_distance_across_A": 1.76, "interface_dipole_eV": -0.39, "alignment": "staggered (type II), with the lower conduction edge in Zn₂SnO₄ and the higher valence edge in AlInAs₂"}, "standard_errors": {}, "definitions": {"valence_offset_eV": "The film's valence edge less the substrate's.", "conduction_offset_eV": "The film's conduction edge less the substrate's.", "work_of_separation_J_per_m2": "The energy to part the interface into two relaxed slabs, with the film still strained.", "shortest_distance_across_A": "The shortest distance between an atom of the substrate and one of the film.", "interface_dipole_eV": "How far joining raises the film's levels against the substrate's, from where a common vacuum level puts them."}, "search": ["the learned potential PET-MAD, with D3's dispersion, relaxed 32 placings of 2 pairs of endings, and has a work of separation of 2.10 J/m² for this one", "AlInAs₂ ends, before relaxing and in one cell of its face, in AlInAs₂, AlInAs₂ at 2.2 Å", "Zn₂SnO₄ ends, before relaxing and in one cell of its face, in Sn₂O₄, Zn₄O₄ at 1.7 Å", "AlInAs₂'s indices are on its ordered cell's axes, and its (112) is the (110) face of its parent zincblende", "Zn₂SnO₄'s indices are on its ordered cell's axes, and its (010) is the (110) face of its parent spinel"], "other_endings": ["in the same DFT with Zn₂SnO₄ ending in Zn₄O₄, Sn₂O₄ at 1.6 Å, which ranks 0.87 J/m² behind: valence offset −1.90 eV, conduction offset −0.48 eV, dipole −0.17 eV and work of separation 1.25 J/m², with a bare ionisation energy of 7.08 eV for Zn₂SnO₄ and O–Al nearest across (its joined cell's furthest atom, of Zn, moved 0.58 Å)"], "bonding": "shortest distance across 1.76 Å (O–Al, the film's atom first); contacts within 1.17 times their covalent radii and 0.7 Å of both atoms' shortest: O–Al 4.1 per nm² at 1.76–1.79 Å, O–In 2.1 per nm² at 2.10 Å, Sn–As 4.1 per nm² at 2.54–2.65 Å", "structure": {"cell_A": [[5.855, 0.0, 0.0], [0.0, 8.311, 0.0], [0.0, 0.0, 60.48]], "symbols": "As In Al As As In Al As As In Al As As In Al As As In Al As As In Al As As In Al As As In Al As As In Al As As In Al As As In Al As Zn Zn Zn Zn O O O O O O Sn Sn O O Zn Zn Zn Zn O O O O O O Sn Sn O O Zn Zn Zn Zn O O O O O O Sn Sn O O Zn Zn Zn Zn O O O O O O Sn Sn O O Zn Zn Zn Zn O O O O O O Sn Sn O O Zn Zn Zn Zn O O O O O O Sn Sn O O Zn Zn Zn Zn O O O O O O Sn Sn O O Zn Zn Zn Zn O O O O O O Sn Sn O O", "substrate_atoms": 44, "positions_from_the_learned_potential_A": [[4.31, 1.82, 6.69], [5.43, 4.05, 7.45], [5.42, 8.14, 7.5], [4.11, 6.2, 6.86], [1.46, 8.08, 9.01], [2.95, 1.93, 8.97], [2.93, 6.1, 9.02], [1.48, 4.1, 9.21], [4.37, 6.02, 11.05], [5.83, 8.2, 11.19], [5.84, 4.03, 11.18], [4.35, 2.05, 11.22], [1.46, 3.96, 13.15], [2.93, 6.12, 13.24], [2.93, 1.97, 13.24], [1.46, 8.29, 13.33], [4.39, 1.9, 15.23], [5.85, 4.06, 15.32], [0.0, 8.22, 15.32], [4.39, 6.23, 15.4], [1.46, 8.14, 17.3], [2.93, 2.0, 17.39], [2.93, 6.16, 17.39], [1.46, 4.17, 17.48], [4.39, 6.08, 19.38], [0.0, 8.25, 19.47], [5.85, 4.09, 19.47], [4.39, 2.11, 19.56], [1.46, 4.02, 21.46], [2.93, 6.19, 21.55], [2.93, 2.03, 21.55], [1.46, 0.04, 21.64], [4.38, 1.97, 23.53], [0.07, 4.1, 23.69], [5.84, 8.31, 23.63], [4.45, 6.28, 23.66], [1.49, 8.18, 25.6], [2.82, 2.17, 25.65], [2.84, 6.12, 25.48], [1.34, 4.29, 25.95], [4.14, 6.16, 27.58], [5.82, 8.19, 27.75], [5.38, 4.37, 28.71], [4.79, 2.26, 27.5], [5.59, 4.05, 53.61], [2.67, 4.05, 53.61], [4.13, 6.89, 53.36], [1.21, 1.21, 53.36], [5.51, 2.15, 53.79], [5.67, 5.94, 53.79], [2.75, 2.15, 53.79], [2.58, 5.95, 53.79], [1.2, 4.11, 52.22], [4.13, 3.99, 52.22], [1.2, 6.14, 52.3], [4.13, 1.96, 52.3], [1.2, 8.14, 52.09], [4.13, 8.27, 52.09], [2.67, 8.2, 50.58], [5.59, 8.2, 50.57], [1.2, 3.12, 50.56], [4.13, 4.98, 50.56], [2.55, 6.15, 50.63], [2.79, 1.95, 50.63], [5.71, 6.15, 50.63], [5.48, 1.95, 50.62], [4.13, 8.27, 49.11], [1.2, 8.14, 49.11], [4.13, 1.97, 49.02], [1.2, 6.13, 49.02], [4.13, 3.98, 48.91], [1.2, 4.12, 48.91], [5.59, 4.05, 47.42], [2.67, 4.05, 47.42], [4.13, 7.33, 47.42], [1.2, 0.77, 47.42], [5.49, 1.97, 47.42], [5.7, 6.13, 47.42], [2.78, 1.97, 47.42], [2.56, 6.13, 47.42], [1.2, 4.12, 45.93], [4.13, 3.98, 45.93], [1.2, 6.13, 45.82], [4.13, 1.97, 45.82], [1.2, 8.14, 45.7], [4.13, 8.27, 45.7], [2.67, 8.2, 44.22], [5.59, 8.2, 44.22], [1.2, 3.17, 44.22], [4.13, 4.93, 44.22], [2.56, 6.12, 44.22], [2.78, 1.97, 44.22], [5.7, 6.12, 44.22], [5.49, 1.97, 44.22], [4.13, 8.27, 42.73], [1.2, 8.14, 42.73], [4.13, 1.97, 42.62], [1.2, 6.13, 42.62], [4.13, 3.98, 42.5], [1.2, 4.12, 42.5], [5.59, 4.05, 41.01], [2.67, 4.05, 41.01], [4.13, 7.33, 41.01], [1.2, 0.77, 41.01], [5.49, 1.97, 41.01], [5.7, 6.13, 41.01], [2.78, 1.97, 41.01], [2.56, 6.13, 41.01], [1.2, 4.12, 39.53], [4.13, 3.98, 39.53], [1.2, 6.13, 39.41], [4.13, 1.97, 39.41], [1.2, 8.14, 39.3], [4.13, 8.27, 39.3], [2.67, 8.2, 37.81], [5.59, 8.2, 37.81], [1.2, 3.17, 37.81], [4.13, 4.93, 37.81], [2.56, 6.12, 37.81], [2.78, 1.97, 37.81], [5.7, 6.12, 37.81], [5.49, 1.97, 37.81], [4.13, 8.27, 36.32], [1.2, 8.14, 36.32], [4.13, 1.97, 36.21], [1.2, 6.13, 36.21], [4.13, 3.98, 36.09], [1.2, 4.12, 36.1], [5.61, 4.04, 34.66], [2.64, 4.03, 34.62], [4.11, 7.31, 34.64], [1.22, 0.77, 34.61], [5.51, 1.96, 34.62], [5.69, 6.13, 34.64], [2.79, 1.95, 34.6], [2.52, 6.14, 34.57], [1.18, 4.12, 33.11], [4.13, 3.92, 33.23], [1.13, 6.14, 32.99], [4.18, 1.94, 33.02], [1.15, 8.18, 32.84], [4.14, 8.27, 32.94], [2.64, 8.24, 31.59], [5.54, 8.05, 31.2], [1.07, 3.29, 31.37], [4.19, 5.01, 31.7], [2.59, 6.13, 31.44], [2.65, 2.08, 31.44], [5.66, 6.15, 31.52], [5.43, 1.97, 31.3], [3.89, 8.3, 30.06], [1.03, 7.71, 29.48], [3.89, 2.01, 29.85], [2.27, 6.12, 29.45], [4.11, 4.12, 29.94], [1.09, 4.42, 29.54]], "relaxed_positions_A": [[4.31, 1.82, 6.69], [5.43, 4.05, 7.45], [5.42, 8.14, 7.5], [4.11, 6.2, 6.86], [1.46, 8.08, 9.01], [2.95, 1.93, 8.97], [2.93, 6.1, 9.02], [1.48, 4.1, 9.21], [4.37, 6.02, 11.05], [5.83, 8.2, 11.19], [5.84, 4.03, 11.18], [4.35, 2.05, 11.22], [1.46, 3.96, 13.15], [2.93, 6.12, 13.24], [2.93, 1.97, 13.24], [1.46, 8.29, 13.33], [4.39, 1.9, 15.23], [5.85, 4.06, 15.32], [0.0, 8.22, 15.32], [4.39, 6.23, 15.4], [1.46, 8.14, 17.3], [2.93, 2.0, 17.39], [2.93, 6.16, 17.39], [1.46, 4.17, 17.48], [4.39, 6.08, 19.38], [0.0, 8.25, 19.47], [5.85, 4.09, 19.47], [4.39, 2.11, 19.56], [1.46, 4.02, 21.46], [2.93, 6.19, 21.55], [2.93, 2.03, 21.55], [1.46, 0.04, 21.64], [4.37, 1.97, 23.55], [0.06, 4.09, 23.68], [5.85, 8.3, 23.64], [4.46, 6.27, 23.66], [1.5, 8.17, 25.61], [2.81, 2.17, 25.66], [2.86, 6.11, 25.48], [1.33, 4.29, 25.96], [4.16, 6.16, 27.59], [5.82, 8.17, 27.76], [5.39, 4.36, 28.72], [4.8, 2.26, 27.5], [5.6, 4.05, 53.61], [2.67, 4.05, 53.61], [4.13, 6.89, 53.36], [1.21, 1.21, 53.36], [5.52, 2.15, 53.79], [5.68, 5.94, 53.79], [2.75, 2.15, 53.79], [2.59, 5.94, 53.8], [1.21, 4.11, 52.22], [4.14, 3.99, 52.22], [1.21, 6.14, 52.3], [4.14, 1.96, 52.3], [1.21, 8.14, 52.09], [4.13, 8.27, 52.09], [2.67, 8.2, 50.58], [5.6, 8.2, 50.58], [1.21, 3.11, 50.56], [4.13, 4.98, 50.56], [2.55, 6.15, 50.63], [2.79, 1.94, 50.63], [5.72, 6.15, 50.63], [5.48, 1.94, 50.63], [4.13, 8.27, 49.12], [1.21, 8.14, 49.12], [4.13, 1.97, 49.03], [1.21, 6.12, 49.02], [4.13, 3.98, 48.91], [1.21, 4.11, 48.91], [5.6, 4.05, 47.42], [2.67, 4.05, 47.42], [4.13, 7.33, 47.42], [1.21, 0.77, 47.42], [5.49, 1.96, 47.42], [5.71, 6.13, 47.42], [2.78, 1.97, 47.42], [2.56, 6.13, 47.42], [1.21, 4.11, 45.94], [4.13, 3.98, 45.94], [1.21, 6.12, 45.82], [4.13, 1.97, 45.82], [1.21, 8.13, 45.71], [4.13, 8.27, 45.71], [2.67, 8.2, 44.22], [5.6, 8.2, 44.22], [1.21, 3.17, 44.22], [4.13, 4.92, 44.22], [2.56, 6.12, 44.22], [2.78, 1.97, 44.22], [5.71, 6.12, 44.22], [5.49, 1.97, 44.22], [4.13, 8.27, 42.73], [1.21, 8.13, 42.73], [4.13, 1.97, 42.62], [1.21, 6.12, 42.62], [4.13, 3.98, 42.5], [1.21, 4.11, 42.51], [5.6, 4.05, 41.02], [2.67, 4.05, 41.02], [4.13, 7.33, 41.02], [1.21, 0.77, 41.02], [5.49, 1.96, 41.02], [5.71, 6.13, 41.02], [2.78, 1.97, 41.02], [2.56, 6.13, 41.02], [1.21, 4.11, 39.53], [4.13, 3.98, 39.53], [1.21, 6.12, 39.42], [4.13, 1.97, 39.42], [1.21, 8.13, 39.3], [4.13, 8.27, 39.3], [2.67, 8.2, 37.82], [5.6, 8.2, 37.81], [1.21, 3.17, 37.82], [4.13, 4.92, 37.81], [2.56, 6.12, 37.82], [2.78, 1.97, 37.82], [5.71, 6.12, 37.82], [5.49, 1.97, 37.81], [4.13, 8.27, 36.33], [1.21, 8.13, 36.33], [4.13, 1.97, 36.21], [1.21, 6.12, 36.21], [4.13, 3.98, 36.1], [1.21, 4.11, 36.1], [5.61, 4.04, 34.65], [2.64, 4.03, 34.62], [4.11, 7.3, 34.64], [1.22, 0.77, 34.61], [5.51, 1.95, 34.62], [5.69, 6.13, 34.64], [2.79, 1.95, 34.61], [2.52, 6.13, 34.57], [1.18, 4.13, 33.11], [4.13, 3.92, 33.24], [1.13, 6.14, 32.99], [4.18, 1.94, 33.02], [1.16, 8.17, 32.84], [4.13, 8.28, 32.94], [2.64, 8.23, 31.59], [5.54, 8.05, 31.19], [1.07, 3.29, 31.37], [4.19, 5.01, 31.7], [2.59, 6.13, 31.44], [2.65, 2.08, 31.45], [5.65, 6.15, 31.53], [5.43, 1.97, 31.3], [3.89, 8.3, 30.07], [1.04, 7.71, 29.5], [3.89, 2.02, 29.85], [2.28, 6.11, 29.45], [4.11, 4.11, 29.95], [1.09, 4.41, 29.55]], "largest_force_eV_per_A": 0.079}, "run_times": ["structure search with the learned potential PET-MAD and D3 (156 atoms): 458 s on 16 vCPUs (Intel Xeon).", "r²SCAN+rVV10 potentials and edges of a bulk crystal in our DFT code, 2 runs (4 to 14 atoms): 4 to 10 s each on 16 vCPUs (AMD EPYC).", "HSE06 band edges of a bulk crystal in our DFT code, 2 runs (4 to 14 atoms): 7 to 15 s each on 16 vCPUs (AMD EPYC).", "r²SCAN+rVV10 relaxation of a slab in our DFT code, 5 runs (44 to 156 atoms): 57 to 561 s each on 16 vCPUs (AMD EPYC, Intel Xeon).", "r²SCAN+rVV10 single point of a slab in our DFT code, 5 runs (44 to 156 atoms): 45 to 377 s each on 16 vCPUs (AMD EPYC)."]}